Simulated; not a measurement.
{"material": "amorphous Si₈₂Sr₁₂Mg₆ oxide", "family": "silicate, aluminate and oxynitride glasses", "design": {"Al": 0, "Mg": 6, "Sr": 12, "La": 0, "Y": 0, "Sc": 0, "Ta": 0, "Ti": 0, "nitrogen": 0}, "nominal_atomic_percent": {"Si": 29.08, "Sr": 4.25, "Mg": 2.13, "O": 64.54}, "method": "One small cell of this glass, which a learned potential quenched from the melt. r²SCAN in the DFT code relaxed the atoms without spin, in a cell whose volume the potential had set, and HSE06 was run on the result. A gap lies between a cell's highest filled and lowest empty levels at Γ, so tail and defect states count. The formation energy is from the elements' crystals and O₂ and N₂ molecules, with no correction. The quench is many orders of magnitude faster than any real melt's, and the glass has no hydrogen or pores, so a deposited film may be denser or lighter. This composition may crystallise or unmix when it is really melted.", "check_against_measurements": "None of these values has been checked against measurements.", "atoms_in_the_cell": {"Mg": 1, "O": 51, "Si": 23, "Sr": 4}, "shows_crystalline_order": false, "formation_energy_ev_per_atom": -2.988, "r2scan_gap_ev": 4.653, "hse06_gap_ev": 5.704, "relaxation": {"converged": true, "steps": 10, "energy_change_ev": -0.118, "largest_force_left_ev_per_angstrom": 0.028}, "structure_from_the_learned_potential": {"cubic_cell_side_angstrom": 10.623, "positions_angstrom": {"Mg": [[5.552, 5.472, 6.126]], "O": [[4.182, 7.018, 6.868], [7.487, 7.992, 5.342], [4.045, 9.731, 7.438], [0.279, 3.85, 0.593], [4.346, 4.153, 5.342], [1.41, 8.078, 3.566], [9.285, 1.284, 6.446], [9.16, 4.917, 6.954], [4.132, 2.752, 0.148], [0.056, 5.265, 9.063], [9.698, 1.567, 1.235], [9.141, 5.908, 4.544], [2.554, 4.766, 10.001], [7.091, 4.423, 5.272], [6.452, 1.365, 10.51], [6.302, 8.973, 3.216], [7.925, 4.793, 9.326], [2.333, 0.016, 3.371], [2.205, 8.65, 6.006], [5.833, 0.876, 8.074], [10.171, 8.187, 5.353], [1.229, 2.352, 2.427], [9.719, 2.917, 8.563], [9.495, 3.343, 4.778], [0.118, 10.012, 2.229], [1.423, 1.587, 10.539], [9.05, 0.893, 3.76], [3.089, 2.334, 4.137], [5.574, 6.518, 4.287], [4.562, 8.45, 10.461], [2.36, 9.905, 9.788], [8.415, 0.699, 8.811], [4.262, 0.23, 0.9], [3.597, 4.774, 1.836], [1.405, 6.191, 5.357], [5.589, 4.785, 7.925], [6.966, 7.893, 0.946], [4.836, 8.914, 5.196], [6.448, 6.958, 9.222], [4.29, 1.471, 6.114], [3.135, 1.295, 8.485], [2.222, 3.188, 6.593], [6.769, 9.522, 9.533], [5.377, 4.999, 10.527], [8.154, 10.129, 1.716], [0.939, 6.325, 0.884], [8.705, 7.938, 3.039], [2.58, 8.934, 1.5], [0.692, 1.4, 4.836], [5.59, 2.054, 2.275], [0.452, 0.646, 8.338]], "Si": [[6.153, 8.199, 10.18], [1.786, 1.531, 3.689], [1.812, 0.717, 9.23], [3.795, 8.493, 6.433], [1.133, 7.742, 5.167], [3.458, 2.88, 5.684], [9.738, 1.751, 4.978], [1.547, 9.381, 2.631], [8.881, 7.505, 4.61], [3.906, 4.365, 0.324], [3.464, 9.546, 0.299], [0.958, 5.155, 10.472], [5.138, 1.65, 0.8], [9.413, 0.344, 2.264], [8.657, 4.604, 5.425], [6.033, 7.999, 4.538], [9.645, 1.387, 8.032], [7.559, 8.708, 2.185], [0.481, 2.318, 0.972], [4.319, 0.694, 7.558], [6.891, 0.473, 9.238], [6.334, 5.323, 9.207], [9.312, 4.485, 8.509]], "Sr": [[4.83, 0.39, 3.781], [5.588, 4.326, 3.223], [1.556, 5.404, 2.986], [2.475, 5.329, 7.415]]}}, "structure_relaxed_by_dft": {"cubic_cell_side_angstrom": 10.623, "positions_angstrom": {"Mg": [[5.546, 5.438, 6.106]], "O": [[4.152, 7.029, 6.874], [7.504, 8.004, 5.353], [4.049, 9.753, 7.443], [0.331, 3.833, 0.657], [4.33, 4.165, 5.284], [1.444, 8.068, 3.55], [9.281, 1.316, 6.447], [9.151, 4.89, 6.995], [4.139, 2.735, 0.096], [0.037, 5.238, 9.121], [9.698, 1.546, 1.2], [9.158, 5.937, 4.609], [2.546, 4.753, 9.987], [7.12, 4.408, 5.267], [6.468, 1.369, 10.533], [6.319, 8.983, 3.236], [7.911, 4.79, 9.356], [2.388, 10.597, 3.393], [2.222, 8.7, 5.975], [5.797, 0.927, 8.101], [10.196, 8.245, 5.31], [1.238, 2.249, 2.417], [9.69, 2.895, 8.601], [9.549, 3.374, 4.809], [0.128, 10.047, 2.306], [1.428, 1.553, 10.52], [9.039, 0.966, 3.754], [3.098, 2.3, 4.132], [5.586, 6.534, 4.302], [4.527, 8.399, 10.453], [2.35, 9.877, 9.723], [8.386, 0.676, 8.792], [4.261, 0.207, 0.817], [3.601, 4.716, 1.826], [1.404, 6.233, 5.37], [5.617, 4.78, 7.9], [6.94, 7.917, 0.954], [4.867, 8.936, 5.221], [6.434, 6.951, 9.221], [4.298, 1.515, 6.128], [3.08, 1.32, 8.442], [2.192, 3.211, 6.544], [6.699, 9.532, 9.528], [5.36, 4.986, 10.512], [8.162, 10.133, 1.749], [0.963, 6.32, 0.896], [8.696, 7.915, 3.043], [2.541, 8.942, 1.45], [0.7, 1.37, 4.84], [5.543, 2.038, 2.266], [0.419, 0.625, 8.33]], "Si": [[6.126, 8.186, 10.177], [1.805, 1.474, 3.698], [1.793, 0.695, 9.2], [3.798, 8.501, 6.44], [1.153, 7.774, 5.159], [3.44, 2.902, 5.66], [9.768, 1.783, 4.985], [1.566, 9.378, 2.631], [8.899, 7.528, 4.63], [3.891, 4.342, 0.304], [3.446, 9.528, 0.249], [0.968, 5.143, 10.5], [5.118, 1.639, 0.782], [9.415, 0.369, 2.278], [8.669, 4.617, 5.458], [6.048, 8.007, 4.558], [9.62, 1.381, 8.039], [7.562, 8.704, 2.198], [0.502, 2.284, 0.968], [4.297, 0.723, 7.555], [6.856, 0.482, 9.243], [6.32, 5.312, 9.195], [9.293, 4.474, 8.55]], "Sr": [[4.908, 0.429, 3.842], [5.641, 4.366, 3.173], [1.616, 5.414, 3.0], [2.434, 5.344, 7.416]]}}, "run_times": ["a learned potential's quench at 7 K/ps in LAMMPS, 4 melts to a run, 4 runs (400 to 401 atoms): 2,889 to 4,372 s each on 4 vCPUs (AMD EPYC, Intel Xeon).", "a learned potential's quench of 6 small cells in LAMMPS (79 atoms): 186 s on 4 vCPUs (Intel Xeon).", "r²SCAN relaxation, 6 runs (79 atoms): 33 to 60 s each on 16 vCPUs (AMD EPYC).", "r²SCAN single point, 6 runs (79 atoms): 9 to 12 s each on 16 vCPUs (AMD EPYC, Intel Xeon).", "HSE06 single point, 6 runs (79 atoms): 16 to 25 s each on 16 vCPUs (AMD EPYC)."]}